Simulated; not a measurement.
{"formula": "Na5PoO6", "space_group": "C2/m", "property": "magnetic ground state among collinear orders", "method": {"name": "r²SCAN", "program": "dft", "known_error": "On oxides and halides that come out as metals without a U in our tests, it told rightly whether a magnet has a net moment or is an antiferromagnet in 25 of 44, and gave moments to 32 of 38 that have no magnetic order."}, "notes": ["The moments are spins alone, and a site's is that within a sphere whose radius is about 0.4 of its atom's shortest bond.", "A label such as O1 counts that element's sites, in the structure's order.", "The values with spin–orbit coupling rest on a further run, with no atom moved and the spins started along c. All the others leave it out.", "Nearly all the compounds of Po from which the hull is built are copies of like elements' compounds, so a missing competing phase is likelier than usual.", "Without a U, r²SCAN can turn an insulating oxide or halide with moments into a metal.", "r²SCAN can give a metal moments that are too large, or that the real one lacks, and can choose the wrong order."], "caution": "Some of these results are doubtful; see the notes after them.", "structure": {"cell": {"a": 5.805, "b": 10.004, "c": 5.721, "beta": 111.06}, "sites": [["Na", "2a", 0, 0, 0], ["Na", "4g", 0, 0.3213, 0], ["Na", "4h", 0, 0.1694, 0.5], ["Po", "2d", 0, 0.5, 0.5], ["O", "4i", 0.2836, 0, 0.7177], ["O", "8j", 0.2197, 0.3548, 0.7259]], "relaxed_in": "r²SCAN", "starting_structure": "a guess, made by putting other elements into another crystal's structure, with its cell estimated from like compounds, by learned potentials and a fit to DFT's volumes"}, "values": {"magnetic_order": "ferromagnetic", "kind_of_order_is_decided_in_this_method": false, "net_moment_μB_per_formula_unit": 1.0, "magnetisation_T": 0.075, "site_moments_μB": {"O1": 0.28, "O2": 0.1}, "spin_polarisation_at_fermi_level_percent": -99, "whole_band_gap_of_the_insulating_spin_eV": 2.11, "with_spin_orbit": {"sizes_of_spin_moments_μB": {"O": {"from": 0.1, "to": 0.28}}, "net_spin_moment_μB_per_formula_unit": 1.0}, "without_it_on_the_same_k_points": {"sizes_of_spin_moments_μB": {"O": {"from": 0.1, "to": 0.28}}, "net_spin_moment_μB_per_formula_unit": 1.0}, "list_of_orders": [{"order": "parallel spins", "energy_meV_per_magnetic_atom": 0}, {"order": "spins opposed in none of the O1–O1 pairs at 3.30 Å, none at 3.34 Å and all at 5.54 Å", "energy_meV_per_magnetic_atom": 1.8}, {"order": "spins opposed in all of the O1–O1 pairs at 3.30 Å, none at 3.34 Å and none at 5.54 Å", "energy_meV_per_magnetic_atom": 5.7}, {"order": "spins opposed in all of the O1–O1 pairs at 3.30 Å, none at 3.34 Å and all at 5.54 Å", "energy_meV_per_magnetic_atom": 6.0}]}, "ground_state": {"method": "r²SCAN", "program": "dft", "energy_above_hull_meV_per_atom": 55}, "notes_on_the_results": {"notes": ["By their coarse meshes of k-points, the list's energies can be several meV off.", "The polarisation is averaged over about 0.1 eV, and is negative since it favours the minority spin.", "The magnetic order is undecided, since the lowest states are too close to rank with confidence. One of them has opposed spins and no net moment, and the values are for another.", "This is the lowest state found from 16 collinear starts. The list's distances and energies, per magnetic atom, are from rougher runs with fewer k-points, on the structure relaxed from parallel spins. With the two compared states relaxed and with the full k-points, the best other state lies 1.5 meV per magnetic atom higher. The list leaves out further states, from +6.0 up. The atoms that count as magnetic here are 1/3 of the O.", "The ground state's Fermi level lies about 0.2 eV below a gap of about 1.7 eV, with 1 hole between them for every 12 atoms. It is a half-metal, with its gap in the majority spin."]}}